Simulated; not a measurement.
{"material": "Im-3m Nb(110) on Pm-3m RbMnF₃(110)", "family": "metals on semiconductors and insulators", "design": {"substrate": "RbMnF3", "film": "Nb", "fit": 1}, "method": "One abrupt interface between two stoichiometric slabs in vacuum, at 0 K, with the film strained to the substrate. Indices are on the axes of each space group's standard setting. Each crystal was relaxed beforehand in r²SCAN+rVV10 in VASP. The learned potential PET-MAD ranked its faces and endings, and with D3 chose the arrangement, and but for magnetic metals and some other magnets set the film's thinning and inner displacements and each slab's far face, which DFT holds as they are. r²SCAN+rVV10 in our DFT code (PAW, 480 eV, dipole correction) relaxed up to 6 Å on each side of the interface, and the same atoms of each slab alone, for up to three pairs of endings. The values are those of the pair with the highest work of separation less the cost of its two cuts, which is the potential's less what the bare slabs gain in DFT. Band edges are those of the unstrained bulk crystals in HSE06, plus any spin–orbit shift from r²SCAN in VASP, lined up by the atoms' potentials in each slab's middle, and followed to the interface along any field there.", "check_against_measurements": {"summary": "The barriers were compared with published measurements on 249 pairs, whatever face was measured and with a pair's two barriers related by its measured gap, and were 0.45 eV off for electrons and 0.53 for holes (root mean square), with the largest misses on wide gaps. Their differences between two substrates under one metal beat predicting none, though for electrons only narrowly without the gaps of over 5 eV, but those between two metals on one substrate didn't: they were 0.44 eV off against 0.38, though 70% of those measured at 0.2 eV or more had the right sign. The works were compared with those of 62 pairs, mostly from liquid drops on ceramics or glass and then raised by 28% (the median by which the solid metals' calculated surface energies exceed their liquids' measured surface tensions), and were 0.76 J/m² too high on average, most of all on nitrides, SiC and diamond, and their differences were worse than predicting none (1.04 against 0.54 J/m²). The dipole is unchecked. Where two metals' barriers were calculated to differ by 0.65 eV or more, the measured difference was typically a third of that, so a ranking of metals is the calculation's, and may not hold in real contacts. The 25 electron barriers that were calculated at 0.6 eV or less, with 1.5 eV or more for holes, were 0.5 eV too low on average. About a fifth of the library was added after this comparison: most of its magnets, ordered alloys and semimetals, every crystal of over 24 atoms, and those with Pr, Nd or a noble gas. Eleven electron barriers with those metals, seven of them Cr's, were then 0.77 eV off, or 0.43 without Cr on BN, which was 2.2 eV too low. Three more were stopped unfinished.", "properties": {"electron barrier": {"bar": "missed, with an error in a change of substrate of 0.63 eV, against a bar of 0.40 and 1.31 for predicting no change", "least_change_taken_as_resolved": "0.65 eV"}, "hole barrier": {"bar": "missed, with an error in a change of substrate of 0.80 eV, against a bar of 0.40 and 1.71 for predicting no change", "least_change_taken_as_resolved": "0.8 eV"}}, "failed": {"a barrier's change between two metals on one substrate": "an error of 0.44 eV, against a bar of 0.40 and 0.38 for predicting no change", "work of separation": "an error in a change of 1.04 J/m², against a bar of 0.45 and 0.54 for predicting no change"}}, "known_limit": "Against measurements of liquid metals on crystals with a gap, this method's works of separation did worse than predicting no change. They are those of ideal, clean faces, and can be many times the measured ones, above all on diamond, SiC and nitrides. Our DFT code often warns that a k-mesh, which is shifted off Γ, lacks the crystal's symmetry. For 107 bulk crystals with that warning, the HSE06 gaps were within 0.1 eV of VASP's. Its effect on the slabs is untested.", "warnings": ["HSE06 can miss a magnet's gap by over 1 eV. It makes those of iron(III)'s and chromium(III)'s oxides too wide, and those of manganese(II)'s compounds too narrow.", "Nothing tests how far the two crystals would react in time, or whether this interface could be grown. Other faces, endings or oxygen contents can give very different values."], "caution": "Some of these results are doubtful; see the notes after them.", "substrate": {"formula": "RbMnF3", "space_group": "Pm-3m", "lattice_lengths_A": [4.2, 4.2, 4.2], "face": "(110)", "cells_in_the_ending": 1, "outer_planes_before_relaxing": "F₂, Rb₂Mn₂F₂ at 1.5 Å, F₄ at 3.0 Å (the cut goes through a plane of F₄, and leaves it partly filled, with F₂)", "on_the_relaxed_bare_face": "each element's outermost atom lies at a depth of 0.0 Å for F, 1.1 Å for Rb and 1.3 Å for Mn", "space_group_note": "The group is that without the spins. The cell was relaxed in a magnetic order of lower symmetry.", "hse06_gap_eV": 5.49, "r2scan_rvv10_gap_without_spin_orbit_coupling_eV": 3.63, "spin_orbit_coupling_included": false, "bare_ionisation_energy_eV": 7.01, "bare_electron_affinity_eV": 1.52}, "film": {"formula": "Nb", "space_group": "Im-3m", "lattice_lengths_A": [3.294, 3.294, 3.294], "face": "(110)", "cells_in_the_ending": 1, "outer_planes_before_relaxing": "Nb, Nb at 2.3 Å", "note": "The lattice lengths are the unstrained crystal's, and the bare levels the strained film's.", "bare_work_function_eV": 4.55}, "fit": "6 cells of Nb(110) on 1 of RbMnF₃(110), with [1-1-1] along [1-10], in 49.9 Å² and 100 atoms; the film is strained by +4.1% and +4.1% in the plane and −5.7% along its normal", "values": {"electron_barrier_eV": 2.54, "hole_barrier_eV": 2.95, "work_of_separation_J_per_m2": 1.03, "shortest_distance_across_A": 2.22, "interface_dipole_eV": 0.5}, "standard_errors": {}, "definitions": {"electron_barrier_eV": "The substrate's conduction edge less the Fermi level.", "hole_barrier_eV": "The Fermi level less the substrate's valence edge.", "work_of_separation_J_per_m2": "The energy to part the interface into two relaxed slabs, with the film still strained.", "shortest_distance_across_A": "The shortest distance between an atom of the substrate and one of the film.", "interface_dipole_eV": "How far joining raises the film's levels against the substrate's, from where a common vacuum level puts them."}, "search": ["the learned potential PET-MAD, with D3's dispersion, relaxed 32 placings, and has a work of separation of 1.75 J/m² for this one", "RbMnF₃ ends, before relaxing and in one cell of its face, in F₂, Rb₂Mn₂F₂ at 1.5 Å, F₄ at 3.0 Å (the cut goes through a plane of F₄, and leaves it partly filled, with F₂)", "the potential has no spin, and was given Zn in place of Mn"], "other_endings": [], "bonding": "shortest distance across 2.22 Å (Nb–F, the film's atom first); contacts within 1.17 times their covalent radii and 0.7 Å of both atoms' shortest: Nb–F 14.0 per nm² at 2.22–2.31 Å, Nb–Mn 8.0 per nm² at 2.81–3.08 Å", "magnetism": ["bulk RbMnF₃ is antiferromagnetic, with 4.6 µB on Mn, which came lowest from 4 collinear starts in VASP's r²SCAN before it was relaxed, by 14 meV for each magnetic atom; longer and non-collinear orders weren't tried, and the real crystal's may differ", "in our DFT code's spheres, which differ from VASP's, its magnetic atoms nearest the interface have 3.8 to 4.0 µB on Mn, against 4.0 µB on Mn at the bare face; inside the slab they have 4.2 µB on Mn", "RbMnF₃'s cells are counted as magnetic ones, and its slab's moments needn't cancel", "RbMnF₃'s edges leave out spin–orbit coupling", "with spins started as in the bulk, the joined cell has −0.6 µB, and its parts 0.0"], "moments_of_the_structures_atoms_bohr_magnetons": [0.06, -0.06, 0.0, 3.82, -0.0, -0.0, -3.82, 0.0, -0.0, -0.01, 0.0, 0.01, 0.0, 4.08, -0.0, -0.0, -4.08, 0.0, -0.0, -0.0, 0.0, 0.0, 0.0, 4.2, 0.0, -0.0, -4.2, -0.0, 0.0, -0.0, -0.0, 0.0, -0.0, 4.2, 0.0, -0.0, -4.2, -0.0, 0.0, 0.0, -0.0, -0.0, -0.0, 4.2, 0.0, -0.0, -4.2, 0.0, -0.0, 0.0, 0.0, -0.0, -0.0, 4.15, 0.0, -0.0, -4.1, -0.0, -0.05, 0.01, 0.04, -0.01, -0.0, 3.78, -0.01, 0.0, -3.95, -0.01, -0.02, 0.0, -0.03, 0.01, 0.03, 0.02, -0.03, 0.0, 0.0, -0.01, 0.02, 0.04, 0.03, -0.01, 0.02, 0.02, -0.09, 0.0, -0.0, -0.01, -0.03, 0.09, -0.01, -0.0, 0.0, -0.0, -0.11, -0.01, 0.01, -0.03, -0.0, -0.08], "structure": {"cell_A": [[5.94, 0.0, 0.0], [0.0, 8.4, 0.0], [0.0, 0.0, 44.8]], "symbols": "F F Rb Mn F Rb Mn F F F F F Rb Mn F Rb Mn F F F F F Rb Mn F Rb Mn F F F F F Rb Mn F Rb Mn F F F F F Rb Mn F Rb Mn F F F F F Rb Mn F Rb Mn F F F F F Rb Mn F Rb Mn F F F Nb Nb Nb Nb Nb Nb Nb Nb Nb Nb Nb Nb Nb Nb Nb Nb Nb Nb Nb Nb Nb Nb Nb Nb Nb Nb Nb Nb Nb Nb", "substrate_atoms": 70, "positions_from_the_learned_potential_A": [[4.71, 4.2, 6.97], [4.71, 8.4, 6.97], [3.17, 2.1, 7.97], [5.92, 4.2, 8.37], [0.22, 6.3, 8.32], [3.17, 6.3, 7.97], [5.93, 0.0, 8.37], [0.22, 2.1, 8.32], [1.59, 8.4, 9.5], [4.47, 0.0, 9.75], [1.59, 4.2, 9.5], [4.47, 4.2, 9.75], [0.01, 6.3, 11.11], [2.96, 0.0, 11.07], [2.94, 2.1, 11.06], [0.01, 2.1, 11.11], [2.96, 4.2, 11.07], [2.94, 6.3, 11.06], [4.45, 4.2, 12.48], [1.48, 4.2, 12.48], [4.45, 0.0, 12.48], [1.48, 0.0, 12.48], [2.97, 2.1, 13.96], [0.0, 4.2, 13.96], [0.0, 6.3, 13.96], [2.97, 6.3, 13.96], [0.0, 0.0, 13.96], [0.0, 2.1, 13.96], [1.48, 0.0, 15.45], [4.45, 0.0, 15.45], [1.48, 4.2, 15.45], [4.45, 4.2, 15.45], [0.0, 6.3, 16.93], [2.97, 0.0, 16.93], [2.97, 2.1, 16.93], [0.0, 2.1, 16.93], [2.97, 4.2, 16.93], [2.97, 6.3, 16.93], [4.45, 4.2, 18.42], [1.48, 4.2, 18.42], [4.45, 0.0, 18.42], [1.48, 0.0, 18.42], [2.97, 2.1, 19.9], [0.0, 4.2, 19.9], [0.0, 6.3, 19.9], [2.97, 6.3, 19.9], [0.0, 0.0, 19.9], [0.0, 2.1, 19.9], [1.48, 0.0, 21.39], [4.45, 0.0, 21.39], [1.48, 4.2, 21.39], [4.45, 4.2, 21.39], [5.83, 6.29, 23.03], [2.94, 8.38, 22.66], [2.76, 2.11, 22.76], [5.83, 2.09, 22.98], [2.95, 4.22, 22.65], [2.73, 6.3, 22.79], [4.07, 4.25, 24.18], [1.11, 4.32, 25.14], [4.05, 8.36, 24.18], [1.09, 8.23, 24.99], [2.98, 2.12, 25.42], [0.39, 3.68, 26.82], [4.5, 6.48, 27.79], [2.91, 6.29, 25.58], [0.43, 0.37, 26.72], [5.7, 2.06, 25.81], [3.26, 0.5, 27.59], [3.4, 3.77, 27.71], [2.86, 7.44, 37.83], [1.87, 0.44, 35.72], [2.86, 7.44, 33.49], [1.88, 0.45, 31.25], [2.79, 7.4, 29.1], [3.85, 1.84, 37.83], [2.86, 3.24, 35.72], [3.85, 1.84, 33.49], [2.86, 3.25, 31.24], [3.9, 1.91, 29.09], [4.84, 4.64, 37.83], [3.85, 6.04, 35.72], [4.84, 4.64, 33.49], [3.84, 6.03, 31.28], [4.88, 4.73, 29.08], [5.83, 7.44, 37.83], [4.84, 0.44, 35.72], [5.83, 7.44, 33.49], [4.82, 0.43, 31.24], [0.01, 7.45, 29.16], [0.88, 1.84, 37.83], [5.83, 3.24, 35.72], [0.88, 1.84, 33.49], [5.81, 3.25, 31.27], [0.69, 1.84, 29.17], [1.87, 4.64, 37.83], [0.88, 6.04, 35.72], [1.87, 4.64, 33.49], [0.89, 6.04, 31.27], [1.84, 4.55, 29.11]], "relaxed_positions_A": [[4.71, 4.2, 6.97], [4.71, 8.4, 6.97], [3.17, 2.1, 7.97], [5.92, 4.2, 8.37], [0.22, 6.3, 8.32], [3.17, 6.3, 7.97], [5.93, 0.0, 8.37], [0.22, 2.1, 8.32], [1.59, 8.4, 9.5], [4.47, 0.0, 9.75], [1.59, 4.2, 9.5], [4.47, 4.2, 9.75], [0.01, 6.3, 11.11], [2.96, 0.0, 11.07], [2.94, 2.1, 11.06], [0.01, 2.1, 11.11], [2.96, 4.2, 11.07], [2.94, 6.3, 11.06], [4.45, 4.2, 12.48], [1.48, 4.2, 12.48], [4.45, 0.0, 12.48], [1.48, 0.0, 12.48], [2.97, 2.1, 13.96], [0.0, 4.2, 13.96], [0.0, 6.3, 13.96], [2.97, 6.3, 13.96], [0.0, 0.0, 13.96], [0.0, 2.1, 13.96], [1.48, 0.0, 15.45], [4.45, 0.0, 15.45], [1.48, 4.2, 15.45], [4.45, 4.2, 15.45], [0.0, 6.3, 16.93], [2.97, 0.0, 16.93], [2.97, 2.1, 16.93], [0.0, 2.1, 16.93], [2.97, 4.2, 16.93], [2.97, 6.3, 16.93], [4.45, 4.2, 18.42], [1.48, 4.2, 18.42], [4.45, 0.0, 18.42], [1.48, 0.0, 18.42], [2.97, 2.1, 19.9], [0.0, 4.2, 19.9], [0.0, 6.3, 19.9], [2.97, 6.3, 19.9], [0.0, 0.0, 19.9], [0.0, 2.1, 19.9], [1.48, 0.0, 21.39], [4.45, 0.0, 21.39], [1.48, 4.2, 21.39], [4.45, 4.2, 21.39], [5.95, 6.3, 22.93], [2.96, 8.39, 22.89], [2.87, 2.1, 22.8], [5.92, 2.1, 22.8], [2.96, 4.22, 22.87], [2.87, 6.31, 22.81], [4.5, 4.28, 24.17], [1.64, 4.27, 24.79], [4.51, 8.36, 24.24], [1.56, 8.3, 24.67], [3.39, 2.15, 25.44], [0.84, 3.6, 26.61], [5.25, 6.5, 27.57], [3.33, 6.3, 25.59], [0.54, 0.39, 26.42], [6.07, 2.12, 25.47], [4.26, 0.43, 27.24], [4.09, 4.16, 27.35], [3.62, 7.48, 37.63], [2.62, 0.48, 35.53], [3.61, 7.48, 33.29], [2.64, 0.47, 31.11], [3.63, 7.47, 28.91], [4.61, 1.88, 37.63], [3.61, 3.28, 35.53], [4.6, 1.88, 33.29], [3.63, 3.26, 31.08], [4.72, 1.84, 28.9], [5.6, 4.68, 37.63], [4.6, 6.08, 35.53], [5.59, 4.68, 33.29], [4.61, 6.05, 31.11], [5.6, 4.69, 28.92], [6.59, 7.48, 37.63], [5.59, 0.48, 35.53], [6.58, 7.48, 33.29], [5.61, 0.46, 31.07], [0.83, 7.4, 28.97], [1.64, 1.88, 37.63], [6.58, 3.28, 35.53], [1.63, 1.88, 33.29], [6.59, 3.27, 31.11], [1.55, 1.83, 28.96], [2.63, 4.68, 37.63], [1.63, 6.08, 35.53], [2.62, 4.68, 33.29], [1.66, 6.06, 31.11], [2.56, 4.62, 28.89]], "largest_force_eV_per_A": 0.026}, "notes_on_the_results": {"warnings": ["RbMnF₃'s bare levels, and so the dipole, are those of its partly filled plane, and may be far from a real surface's. So may the line-up, where the crystals hardly bond.", "The joined cell has rearranged, moving an atom of F in RbMnF₃ by 1.9 Å, and another search could end elsewhere.", "The crystals have begun to react or mix, and the values include that. These atoms have lost at least half of their shortest bonds to their own crystal, and are bonded to the other: 1 Mn of RbMnF₃ (from F to Nb) and 2 F of RbMnF₃ (from Mn to Nb).", "Alone, the slab of RbMnF₃ has rearranged, moving an atom of F by 2.9 Å. Its bare levels are that slab's, and the work is measured against it."]}, "run_times": ["structure search with the learned potential PET-MAD and D3 (100 atoms): 384 s on 16 vCPUs (AMD EPYC).", "r²SCAN+rVV10 potentials and edges of a bulk crystal in our DFT code (10 atoms): 14 s on 16 vCPUs (Intel Xeon).", "HSE06 band edges of a bulk crystal in our DFT code (10 atoms): 15 s on 16 vCPUs (AMD EPYC).", "r²SCAN+rVV10 relaxation of a slab in our DFT code, 4 runs (30 to 100 atoms): 25 to 2,972 s each on 16 vCPUs (Intel Xeon).", "r²SCAN+rVV10 single point of a slab in our DFT code (100 atoms): 361 s on 60 vCPUs (Intel Xeon).", "r²SCAN+rVV10 single point of a slab in our DFT code, 2 runs (30 to 70 atoms): 22 to 324 s each on 16 vCPUs (Intel Xeon)."]}